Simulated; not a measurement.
{"step": "CH* → C* + H*", "face": "C54-TiSi₂(131)", "method": "r²SCAN+rVV10 single points in two plane-wave PAW programs, our DFT code and VASP 6.6.1 (at 600 eV, mostly on its GW or hard potentials, with real-space projectors and from a rough start in RPBE), on a saddle and the minima on its two sides, as rev-vdW-DF2 made them from a learned potential's path. They share the slab of 72 atoms, the k-mesh and the smearing. Both values are without spin, so that they can be compared. rev-vdW-DF2 found no moment at the saddle, though r²SCAN may have a lower, magnetic state. The minima needn't be the lowest states of the reactants and products, and a star marks what is adsorbed. This tests the programs, and says nothing of the functional's own error.", "bonded": {"before": "C to 1 Si and 2 Ti", "top": "C to 1 Si and 2 Ti; H to 1 Ti", "after": "C to 1 Si and 2 Ti; H to 1 Si and 1 Ti"}, "top_above_the_minimum_before_it_eV": {"our DFT code": 1.538, "VASP": 1.534, "difference": "0.004 eV, 0.3% of their mean size"}, "top_above_the_minimum_after_it_eV": {"our DFT code": 0.54, "VASP": 0.541, "difference": "0.001 eV, 0.2% of their mean size"}, "run_times": ["r²SCAN+rVV10 single point on a slab in our DFT code, with a search for lower electronic states, 3 runs (74 atoms): 74 to 217 s each on 16 vCPUs (AMD EPYC, Intel Xeon)."]}